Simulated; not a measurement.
{"formula": "FrCl4", "space_group": "P2_1/c", "property": "orbital make-up of the electronic states", "method": {"name": "r²SCAN+rVV10, with Löwdin's projections of the states", "program": "our DFT code", "known_error": "In our tests on 61 crystals, our DFT code and VASP agreed within 0.05 eV on a centre and 1 point on a share nine times in ten, but another choice of orbitals often changes a share by 10 to 60% of itself, and typically moves a centre by 0.1 eV, or by 0.3 for an early metal's d and 0.7 for a metal's p."}, "notes": ["Our DFT code projects the states on free atoms' orbitals, made orthogonal by Löwdin's method, and our own script averages over energy, so counts and shares are approximate.", "A shell's centre is the mean energy of the middle 80% of its filled states, over all its element's atoms, and its marks are the means around their 10% and 90% points. Its count includes its share of the bonds, so a formally empty shell has one too.", "Energies are from the valence-band top, and states are counted down to −17 eV. A shell may have gaps between its marks, so its centre is a mean and needn't be a level. Weight in a distant band can pull a mark far out, and the centre too.", "The shares of the highest filled and the lowest empty state are means over any states that are degenerate with them. Those within 0.3 eV can differ, since a flatter band nearby can outweigh that state.", "The rest of the states lies in shells that aren't named, such as most elements' outer s, or in no orbital, as between the atoms. Most metals' empty p shells aren't projected on, so their neighbours' counts and shares take in part of that weight.", "The values leave out spin–orbit coupling.", "The remaining notes are on the crystal's structure and ground state.", "Nearly all the compounds of Fr from which the hull is built are copies of like elements' compounds, so a missing competing phase is likelier than usual.", "DFT overbinds the Cl₃⁻ ion. In our test of the free ion, Cl⁻ and Cl₂ bind by 1.07 eV in CCSD(T), but by 1.50 in r²SCAN and 1.29 in HSE06. So a crystal that holds it can seem more stable than it is, by about that difference for each ion. In our tests on three salts of Br₃⁻ and I₃⁻, which are measured from the solid halogens, r²SCAN and HSE06 differed by under 0.1 eV, against 0.6 to 0.7 for those of F₃⁻.", "The gap of a halide in r²SCAN+rVV10 is typically 25 to 35% too narrow, by our tests."], "structure": {"cell": {"a": 8.906, "b": 7.565, "c": 10.595, "beta": 115.25}, "sites": [["Fr", "4e", 0.2226, 0.1495, 0.3087], ["Cl", "4e", 0.0514, 0.6254, 1.0005], ["Cl", "4e", 0.1792, 0.5454, 0.4713], ["Cl", "4e", 0.3634, 0.6953, 0.3976], ["Cl", "4e", 0.4718, 0.1494, 0.6717]], "relaxed_in": "r²SCAN+rVV10", "starting_structure": "a guess, made by putting other elements into another crystal's structure, with its cell estimated from like compounds, by learned potentials and a fit to DFT's volumes"}, "values": {"filled_shells": {"Cl 3p": {"electrons_per_atom": 5.2, "centre_eV": -1.84, "lower_mark_eV": -4.9, "upper_mark_eV": -0.2}}, "shares_within_0.3_eV_of_the_valence_band_top_percent": {"Cl 3p": 98, "the rest": 2}, "shares_within_0.3_eV_of_the_conduction_band_bottom_percent": {"Cl 3p": 93, "the rest": 7}, "shares_of_the_highest_filled_state_percent": {"Cl 3p": 99, "the rest": 1}, "shares_of_the_lowest_empty_state_percent": {"Cl 3p": 92, "the rest": 8}}, "ground_state": {"method": "r²SCAN+rVV10", "program": "our DFT code", "energy_above_hull_meV_per_atom": 14, "magnetic_order": "none"}, "run_times": {"this_property": ["Our DFT code, r²SCAN+rVV10 single point with density of states (20 atoms, 36 k-points, 336-point k-mesh for the density of states): 44 s on 16 vCPUs (AMD EPYC)."]}}